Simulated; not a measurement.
{"material": "R-3m NaN₃(11-20) on P-3m1 HfS₂(0001)", "family": "junctions of semiconductors and insulators", "design": {"substrate": "HfS2", "film": "NaN3", "fit": 1}, "method": "One abrupt interface between two stoichiometric slabs in vacuum, at 0 K, with the film strained to the substrate. Indices are on the axes of each space group's standard setting. Each crystal was relaxed beforehand in r²SCAN+rVV10 in VASP. The learned potential PET-MAD ranked its faces and endings, and with D3 chose the arrangement, and but for magnetic metals and some other magnets set the film's thinning and inner displacements and each slab's far face, which DFT holds as they are. r²SCAN+rVV10 in our DFT code (PAW, 480 eV, dipole correction) relaxed up to 6 Å on each side of the interface, and the same atoms of each slab alone, for up to three pairs of endings. The values are those of the pair with the highest work of separation less the cost of its two cuts, which is the potential's less what the bare slabs gain in DFT. Band edges are those of the unstrained bulk crystals in HSE06, plus any spin–orbit shift from r²SCAN in VASP, lined up by the atoms' potentials in each slab's middle, and followed to the interface along any field there.", "check_against_measurements": {"summary": "The valence offsets were compared with published measurements on 103 pairs, whatever face was measured, and the conduction offsets on 40, many of them derived from measured gaps. They were 0.91 and 0.93 eV off (root mean square). Half of the valence offsets were within 0.38 eV, but 19 missed by over 1 eV, and the worst by 3.9 eV. Sorted afterwards, those with a face that is said to be made neutral by a partly filled plane, or with a warning of a field, did no better than predicting no change, and those with a gap of over 6 eV were about 1.2 eV off. The work and the dipole are unchecked. About a fifth of the library was added after this comparison: most of its magnets, ordered alloys and semimetals, every crystal of over 24 atoms, and those with Pr, Nd or a noble gas.", "properties": {"valence offset": {"bar": "missed, with a mean error in a change of 0.92 eV, against a bar of 0.35 and 1.76 for predicting no change", "least_change_taken_as_resolved": "0.95 eV"}, "conduction offset": {"bar": "missed, with a mean error in a change of 0.70 eV, against a bar of 0.35 and 1.42 for predicting no change", "least_change_taken_as_resolved": "0.95 eV"}}}, "known_limit": "Our DFT code often warns that a k-mesh, which is shifted off Γ, lacks the crystal's symmetry. For 107 bulk crystals with that warning, the HSE06 gaps were within 0.1 eV of VASP's. Its effect on the slabs is untested.", "warnings": ["Nothing tests how far the two crystals would react in time, or whether this interface could be grown. Other faces, endings or oxygen contents can give very different values."], "substrate": {"formula": "HfS2", "space_group": "P-3m1", "lattice_lengths_A": [3.63, 3.63, 5.885], "face": "(0001)", "cells_in_the_ending": 1, "outer_planes_before_relaxing": "S, Hf at 1.4 Å, S at 2.9 Å", "on_the_relaxed_bare_face": "each element's outermost atom lies at a depth of 0.0 Å for S and 1.4 Å for Hf", "hse06_gap_eV": 1.85, "r2scan_rvv10_gap_without_spin_orbit_coupling_eV": 1.33, "spin_orbit_coupling_included": true, "bare_ionisation_energy_eV": 6.81, "bare_electron_affinity_eV": 4.96}, "film": {"formula": "NaN3", "space_group": "R-3m", "lattice_lengths_A": [3.551, 3.551, 15.253], "face": "(11-20)", "cells_in_the_ending": 1, "outer_planes_before_relaxing": "NaN₃, NaN₃ at 1.8 Å", "on_the_relaxed_bare_face": "each element's outermost atom lies at a depth of 0.0 Å for N and 0.4 Å for Na", "note": "The lattice lengths are the unstrained crystal's, and the bare levels the strained film's.", "hse06_gap_eV": 5.24, "r2scan_rvv10_gap_without_spin_orbit_coupling_eV": 4.34, "spin_orbit_coupling_included": false, "bare_ionisation_energy_eV": 6.05, "bare_electron_affinity_eV": 0.82}, "fit": "3 cells of NaN₃(11-20) on 8 of HfS₂(0001), with [1-100] along [1-100], in 91.3 Å² and 228 atoms; the film is strained by +2.2% and −4.8% in the plane and +0.0% along its normal", "values": {"valence_offset_eV": 0.78, "conduction_offset_eV": 4.17, "work_of_separation_J_per_m2": 0.21, "shortest_distance_across_A": 3.01, "interface_dipole_eV": 0.02, "alignment": "staggered (type II), with the lower conduction edge in HfS₂ and the higher valence edge in NaN₃"}, "standard_errors": {}, "definitions": {"valence_offset_eV": "The film's valence edge less the substrate's.", "conduction_offset_eV": "The film's conduction edge less the substrate's.", "work_of_separation_J_per_m2": "The energy to part the interface into two relaxed slabs, with the film still strained.", "shortest_distance_across_A": "The shortest distance between an atom of the substrate and one of the film.", "interface_dipole_eV": "How far joining raises the film's levels against the substrate's, from where a common vacuum level puts them."}, "search": ["the learned potential PET-MAD, with D3's dispersion, relaxed 32 placings, and has a work of separation of 0.33 J/m² for this one", "HfS₂ ends, before relaxing and in one cell of its face, in S, Hf at 1.4 Å, S at 2.9 Å", "NaN₃ ends, before relaxing and in one cell of its face, in NaN₃, NaN₃ at 1.8 Å"], "other_endings": [], "bonding": "shortest distance across 3.01 Å (Na–S, the film's atom first); contacts within 1.17 times their covalent radii and 0.7 Å of both atoms' shortest: Na–S 2.2 per nm² at 3.01–3.09 Å", "structure": {"cell_A": [[0.0, 6.287, 0.0], [-14.519, 0.0, 0.0], [0.0, 0.0, 56.0]], "symbols": "S Hf S S Hf S S Hf S S Hf S S Hf S S Hf S S Hf S S Hf S S Hf S S Hf S S Hf S S Hf S S Hf S S Hf S S Hf S S Hf S S Hf S S Hf S S Hf S S Hf S S Hf S S Hf S S Hf S S Hf S S Hf S S Hf S S Hf S S Hf S S Hf S S Hf S S Hf S S Hf S Na N N N Na N N N Na N N N Na N N N Na N N N Na N N N Na N N N Na N N N Na N N N Na N N N Na N N N Na N N N Na N N N Na N N N Na N N N Na N N N Na N N N Na N N N Na N N N Na N N N Na N N N Na N N N Na N N N Na N N N Na N N N Na N N N Na N N N Na N N N Na N N N Na N N N Na N N N Na N N N Na N N N", "substrate_atoms": 96, "positions_from_the_learned_potential_A": [[-9.08, 1.04, 7.33], [-10.89, 6.27, 8.76], [-10.89, 2.09, 10.2], [-9.07, 1.05, 13.21], [-10.89, -0.0, 14.64], [-10.89, 2.1, 16.08], [-9.07, 1.05, 19.09], [-10.89, -0.0, 20.53], [-10.89, 2.1, 21.96], [-9.08, 1.02, 24.97], [-10.88, 6.28, 26.45], [-10.86, 2.1, 27.87], [-10.89, 4.18, 7.33], [-12.71, 3.13, 8.76], [-12.71, 5.23, 10.2], [-10.89, 4.19, 13.21], [-12.7, 3.14, 14.64], [-12.7, 5.24, 16.08], [-10.89, 4.19, 19.09], [-12.7, 3.14, 20.53], [-12.7, 5.24, 21.96], [-10.88, 4.2, 24.98], [-12.67, 3.15, 26.42], [-12.69, 5.23, 27.88], [-5.45, 1.04, 7.33], [-7.27, 6.27, 8.76], [-7.26, 2.09, 10.2], [-5.44, 1.05, 13.21], [-7.26, -0.0, 14.64], [-7.26, 2.1, 16.08], [-5.44, 1.05, 19.09], [-7.26, -0.0, 20.53], [-7.26, 2.1, 21.96], [-5.43, 1.05, 24.95], [-7.24, 0.0, 26.38], [-7.25, 2.09, 27.81], [-7.26, 4.18, 7.33], [-9.08, 3.13, 8.76], [-9.08, 5.23, 10.2], [-7.26, 4.19, 13.21], [-9.07, 3.14, 14.64], [-9.07, 5.24, 16.08], [-7.26, 4.19, 19.09], [-9.07, 3.14, 20.53], [-9.07, 5.24, 21.96], [-7.23, 4.19, 24.96], [-9.05, 3.13, 26.37], [-9.03, 5.22, 27.84], [-1.82, 1.04, 7.33], [-3.64, 6.27, 8.76], [-3.63, 2.09, 10.2], [-1.81, 1.05, 13.21], [-3.63, 6.29, 14.64], [-3.63, 2.1, 16.08], [-1.81, 1.05, 19.09], [-3.63, 6.29, 20.53], [-3.63, 2.1, 21.96], [-1.78, 1.06, 24.96], [-3.6, 0.01, 26.37], [-3.61, 2.09, 27.84], [-3.63, 4.18, 7.33], [-5.45, 3.13, 8.76], [-5.45, 5.23, 10.2], [-3.63, 4.19, 13.21], [-5.44, 3.14, 14.64], [-5.44, 5.24, 16.08], [-3.63, 4.19, 19.09], [-5.44, 3.14, 20.53], [-5.44, 5.24, 21.96], [-3.62, 4.18, 24.96], [-5.43, 3.13, 26.41], [-5.42, 5.25, 27.85], [-12.71, 1.04, 7.33], [-0.01, 6.27, 8.76], [-0.0, 2.09, 10.2], [-12.7, 1.05, 13.21], [0.0, 0.0, 14.64], [-0.0, 2.1, 16.08], [-12.7, 1.05, 19.09], [0.0, 0.0, 20.53], [-0.0, 2.1, 21.96], [-12.68, 1.05, 25.0], [-14.5, 6.27, 26.41], [-14.51, 2.1, 27.85], [-0.0, 4.18, 7.33], [-1.82, 3.13, 8.76], [-1.82, 5.23, 10.2], [-0.0, 4.19, 13.21], [-1.81, 3.14, 14.64], [-1.81, 5.24, 16.08], [-0.0, 4.19, 19.09], [-1.81, 3.14, 20.53], [-1.81, 5.24, 21.96], [-14.49, 4.18, 24.98], [-1.81, 3.15, 26.4], [-1.81, 5.25, 27.82], [-9.69, 4.41, 48.42], [-12.13, 0.2, 48.67], [-13.28, 0.4, 48.67], [-10.97, 0.0, 48.66], [-9.7, 1.26, 46.89], [-12.11, 3.37, 46.71], [-13.27, 3.43, 46.71], [-10.94, 3.31, 46.7], [-9.68, 4.41, 44.89], [-12.11, 0.22, 44.99], [-13.28, 0.27, 44.99], [-10.94, 0.17, 44.99], [-9.68, 1.26, 43.14], [-12.1, 3.36, 43.14], [-13.24, 3.58, 43.15], [-10.96, 3.14, 43.14], [-9.68, 4.41, 41.37], [-12.1, 0.22, 41.37], [-13.24, 0.44, 41.37], [-10.96, 6.28, 41.37], [-9.68, 1.26, 39.59], [-12.1, 3.36, 39.59], [-13.24, 3.58, 39.6], [-10.96, 3.14, 39.59], [-9.68, 4.41, 37.82], [-12.1, 0.22, 37.82], [-13.24, 0.44, 37.82], [-10.96, 6.28, 37.82], [-9.68, 1.26, 36.04], [-12.1, 3.36, 36.04], [-13.24, 3.58, 36.04], [-10.96, 3.14, 36.04], [-9.59, 4.4, 34.23], [-12.0, 0.27, 34.26], [-13.15, 0.38, 34.42], [-10.84, 0.16, 34.11], [-9.38, 1.25, 32.4], [-11.84, 3.39, 32.49], [-12.99, 3.53, 32.67], [-10.69, 3.26, 32.31], [-9.32, 4.33, 30.65], [-11.62, 0.3, 30.79], [-12.74, 0.59, 30.97], [-10.5, 0.02, 30.62], [-0.01, 2.31, 48.42], [-2.45, 4.39, 48.67], [-3.6, 4.6, 48.67], [-1.29, 4.19, 48.66], [-0.02, 5.45, 46.89], [-2.43, 1.27, 46.71], [-3.6, 1.33, 46.71], [-1.26, 1.21, 46.7], [-0.0, 2.32, 44.89], [-2.43, 4.41, 44.99], [-3.6, 4.46, 44.99], [-1.26, 4.36, 44.99], [-0.0, 5.46, 43.14], [-2.42, 1.27, 43.14], [-3.56, 1.49, 43.15], [-1.28, 1.04, 43.14], [-0.0, 2.31, 41.37], [-2.42, 4.41, 41.37], [-3.56, 4.63, 41.37], [-1.28, 4.19, 41.37], [-0.0, 5.46, 39.59], [-2.42, 1.27, 39.59], [-3.56, 1.49, 39.6], [-1.28, 1.04, 39.59], [-0.0, 2.31, 37.82], [-2.42, 4.41, 37.82], [-3.56, 4.63, 37.82], [-1.28, 4.19, 37.82], [-0.0, 5.46, 36.04], [-2.42, 1.27, 36.04], [-3.56, 1.49, 36.04], [-1.28, 1.04, 36.04], [-14.44, 2.39, 34.23], [-2.32, 4.44, 34.22], [-3.48, 4.39, 34.35], [-1.16, 4.48, 34.09], [-14.21, 5.6, 32.4], [-2.18, 1.21, 32.43], [-3.34, 1.07, 32.54], [-1.02, 1.35, 32.33], [-14.1, 2.41, 30.71], [-1.94, 4.37, 30.78], [-3.11, 4.38, 30.88], [-0.78, 4.37, 30.66], [-4.85, 0.22, 48.42], [-7.29, 2.3, 48.67], [-8.44, 2.5, 48.67], [-6.13, 2.1, 48.66], [-4.86, 3.36, 46.89], [-7.27, 5.46, 46.71], [-8.43, 5.52, 46.71], [-6.1, 5.4, 46.7], [-4.84, 0.22, 44.89], [-7.27, 2.31, 44.99], [-8.44, 2.36, 44.99], [-6.1, 2.26, 44.99], [-4.84, 3.36, 43.14], [-7.26, 5.46, 43.14], [-8.4, 5.68, 43.15], [-6.12, 5.23, 43.14], [-4.84, 0.22, 41.37], [-7.26, 2.31, 41.37], [-8.4, 2.53, 41.37], [-6.12, 2.09, 41.37], [-4.84, 3.36, 39.59], [-7.26, 5.46, 39.59], [-8.4, 5.68, 39.6], [-6.12, 5.23, 39.59], [-4.84, 0.22, 37.82], [-7.26, 2.31, 37.82], [-8.4, 2.53, 37.82], [-6.12, 2.09, 37.82], [-4.84, 3.36, 36.04], [-7.26, 5.46, 36.04], [-8.4, 5.68, 36.04], [-6.12, 5.23, 36.04], [-4.76, 0.13, 34.21], [-7.15, 2.29, 34.26], [-8.31, 2.39, 34.42], [-6.0, 2.18, 34.11], [-4.55, 3.2, 32.37], [-7.01, 5.35, 32.46], [-8.16, 5.49, 32.62], [-5.86, 5.21, 32.31], [-4.51, 6.23, 30.58], [-6.78, 2.24, 30.84], [-7.9, 2.55, 31.04], [-5.68, 1.94, 30.63]], "relaxed_positions_A": [[-9.08, 1.04, 7.33], [-10.89, 6.27, 8.76], [-10.89, 2.09, 10.2], [-9.07, 1.05, 13.21], [-10.89, 0.0, 14.64], [-10.89, 2.1, 16.08], [-9.07, 1.05, 19.09], [-10.89, 0.0, 20.53], [-10.89, 2.1, 21.96], [-9.09, 1.03, 24.96], [-10.89, 6.29, 26.46], [-10.87, 2.12, 27.86], [-10.89, 4.18, 7.33], [-12.71, 3.13, 8.76], [-12.71, 5.23, 10.2], [-10.89, 4.19, 13.21], [-12.7, 3.14, 14.64], [-12.7, 5.24, 16.08], [-10.89, 4.19, 19.09], [-12.7, 3.14, 20.53], [-12.7, 5.24, 21.96], [-10.89, 4.21, 24.98], [-12.69, 3.15, 26.42], [-12.71, 5.24, 27.87], [-5.45, 1.04, 7.33], [-7.27, 6.27, 8.76], [-7.26, 2.09, 10.2], [-5.44, 1.05, 13.21], [-7.26, 0.0, 14.64], [-7.26, 2.1, 16.08], [-5.44, 1.05, 19.09], [-7.26, 0.0, 20.53], [-7.26, 2.1, 21.96], [-5.43, 1.05, 24.94], [-7.25, 0.01, 26.37], [-7.26, 2.09, 27.8], [-7.26, 4.18, 7.33], [-9.08, 3.13, 8.76], [-9.08, 5.23, 10.2], [-7.26, 4.19, 13.21], [-9.07, 3.14, 14.64], [-9.07, 5.24, 16.08], [-7.26, 4.19, 19.09], [-9.07, 3.14, 20.53], [-9.07, 5.24, 21.96], [-7.24, 4.19, 24.95], [-9.06, 3.14, 26.37], [-9.04, 5.23, 27.83], [-1.82, 1.04, 7.33], [-3.64, 6.27, 8.76], [-3.63, 2.09, 10.2], [-1.81, 1.05, 13.21], [-3.63, 6.29, 14.64], [-3.63, 2.1, 16.08], [-1.81, 1.05, 19.09], [-3.63, 6.29, 20.53], [-3.63, 2.1, 21.96], [-1.79, 1.06, 24.95], [-3.61, 0.01, 26.37], [-3.62, 2.1, 27.84], [-3.63, 4.18, 7.33], [-5.45, 3.13, 8.76], [-5.45, 5.23, 10.2], [-3.63, 4.19, 13.21], [-5.44, 3.14, 14.64], [-5.44, 5.24, 16.08], [-3.63, 4.19, 19.09], [-5.44, 3.14, 20.53], [-5.44, 5.24, 21.96], [-3.63, 4.19, 24.95], [-5.44, 3.14, 26.41], [-5.43, 5.25, 27.84], [-12.71, 1.04, 7.33], [-0.01, 6.27, 8.76], [-0.0, 2.09, 10.2], [-12.7, 1.05, 13.21], [0.0, 0.0, 14.64], [0.0, 2.1, 16.08], [-12.7, 1.05, 19.09], [0.0, 0.0, 20.53], [0.0, 2.1, 21.96], [-12.68, 1.05, 24.99], [-14.51, 6.29, 26.4], [-14.52, 2.1, 27.85], [-0.0, 4.18, 7.33], [-1.82, 3.13, 8.76], [-1.82, 5.23, 10.2], [0.0, 4.19, 13.21], [-1.81, 3.14, 14.64], [-1.81, 5.24, 16.08], [0.0, 4.19, 19.09], [-1.81, 3.14, 20.53], [-1.81, 5.24, 21.96], [-14.5, 4.19, 24.97], [-1.82, 3.16, 26.39], [-1.82, 5.25, 27.81], [-9.73, 4.42, 48.43], [-12.17, 0.21, 48.68], [-13.32, 0.41, 48.68], [-11.01, 0.01, 48.67], [-9.74, 1.27, 46.9], [-12.15, 3.37, 46.72], [-13.32, 3.44, 46.72], [-10.98, 3.31, 46.71], [-9.73, 4.42, 44.9], [-12.15, 0.22, 45.0], [-13.32, 0.28, 45.0], [-10.98, 0.17, 45.0], [-9.73, 1.27, 43.15], [-12.14, 3.37, 43.15], [-13.29, 3.59, 43.16], [-11.0, 3.15, 43.15], [-9.73, 4.42, 41.38], [-12.14, 0.22, 41.38], [-13.29, 0.45, 41.38], [-11.0, 6.29, 41.38], [-9.73, 1.27, 39.6], [-12.14, 3.37, 39.6], [-13.29, 3.59, 39.61], [-11.0, 3.15, 39.6], [-9.73, 4.42, 37.83], [-12.14, 0.22, 37.83], [-13.29, 0.45, 37.83], [-11.0, 6.29, 37.83], [-9.73, 1.27, 36.05], [-12.14, 3.37, 36.05], [-13.29, 3.59, 36.06], [-11.0, 3.15, 36.05], [-9.62, 4.4, 34.29], [-12.02, 0.27, 34.25], [-13.17, 0.39, 34.43], [-10.87, 0.15, 34.07], [-9.39, 1.25, 32.44], [-11.83, 3.39, 32.51], [-12.98, 3.53, 32.71], [-10.69, 3.26, 32.31], [-9.26, 4.37, 30.79], [-11.6, 0.3, 30.74], [-12.73, 0.58, 30.92], [-10.48, 0.03, 30.56], [-0.05, 2.32, 48.43], [-2.49, 4.4, 48.68], [-3.64, 4.6, 48.68], [-1.34, 4.2, 48.67], [-0.06, 5.46, 46.9], [-2.47, 1.28, 46.72], [-3.64, 1.34, 46.72], [-1.3, 1.22, 46.71], [-0.05, 2.32, 44.9], [-2.47, 4.42, 45.0], [-3.64, 4.47, 45.0], [-1.3, 4.37, 45.0], [-0.05, 5.46, 43.15], [-2.46, 1.27, 43.15], [-3.61, 1.49, 43.16], [-1.32, 1.05, 43.15], [-0.05, 2.32, 41.38], [-2.46, 4.42, 41.38], [-3.61, 4.64, 41.38], [-1.32, 4.19, 41.38], [-0.05, 5.46, 39.6], [-2.46, 1.27, 39.6], [-3.61, 1.49, 39.61], [-1.32, 1.05, 39.6], [-0.05, 2.32, 37.83], [-2.46, 4.42, 37.83], [-3.61, 4.64, 37.83], [-1.32, 4.19, 37.83], [-0.05, 5.46, 36.05], [-2.46, 1.27, 36.05], [-3.61, 1.49, 36.06], [-1.32, 1.05, 36.05], [-14.47, 2.39, 34.29], [-2.34, 4.43, 34.21], [-3.5, 4.37, 34.36], [-1.18, 4.49, 34.05], [-14.21, 5.6, 32.43], [-2.17, 1.2, 32.46], [-3.32, 1.04, 32.6], [-1.02, 1.36, 32.32], [-14.08, 2.43, 30.81], [-1.92, 4.35, 30.75], [-3.08, 4.32, 30.87], [-0.75, 4.4, 30.6], [-4.89, 0.23, 48.43], [-7.33, 2.31, 48.68], [-8.48, 2.51, 48.68], [-6.18, 2.1, 48.67], [-4.9, 3.37, 46.9], [-7.31, 5.47, 46.72], [-8.48, 5.53, 46.72], [-6.14, 5.41, 46.71], [-4.89, 0.23, 44.9], [-7.31, 2.32, 45.0], [-8.48, 2.37, 45.0], [-6.14, 2.27, 45.0], [-4.89, 3.37, 43.15], [-7.3, 5.46, 43.15], [-8.45, 5.68, 43.16], [-6.16, 5.24, 43.15], [-4.89, 0.22, 41.38], [-7.3, 2.32, 41.38], [-8.45, 2.54, 41.38], [-6.16, 2.1, 41.38], [-4.89, 3.37, 39.6], [-7.3, 5.46, 39.6], [-8.45, 5.68, 39.61], [-6.16, 5.24, 39.6], [-4.89, 0.22, 37.83], [-7.3, 2.32, 37.83], [-8.45, 2.54, 37.83], [-6.16, 2.1, 37.83], [-4.89, 3.37, 36.05], [-7.3, 5.46, 36.05], [-8.45, 5.68, 36.06], [-6.16, 5.24, 36.05], [-4.78, 0.12, 34.29], [-7.18, 2.28, 34.25], [-8.33, 2.4, 34.42], [-6.02, 2.16, 34.09], [-4.55, 3.17, 32.42], [-7.0, 5.34, 32.5], [-8.15, 5.5, 32.67], [-5.85, 5.19, 32.32], [-4.45, 6.23, 30.73], [-6.77, 2.22, 30.81], [-7.87, 2.54, 31.01], [-5.66, 1.9, 30.58]], "largest_force_eV_per_A": 0.018}, "run_times": ["structure search with the learned potential PET-MAD and D3 (228 atoms): 1,035 s on 16 vCPUs (AMD EPYC).", "r²SCAN+rVV10 potentials and edges of a bulk crystal in our DFT code, 2 runs (3 to 4 atoms): 3 to 5 s each on 16 vCPUs (AMD EPYC).", "HSE06 band edges of a bulk crystal in our DFT code, 2 runs (3 to 4 atoms): 7 to 8 s each on 16 vCPUs (AMD EPYC).", "r²SCAN+rVV10 relaxation of a slab in our DFT code, 3 runs (96 to 228 atoms): 46 to 1,644 s each on 16 vCPUs (AMD EPYC, Intel Xeon).", "r²SCAN+rVV10 single point of a slab in our DFT code, 3 runs (96 to 228 atoms): 38 to 374 s each on 16 vCPUs (AMD EPYC, Intel Xeon)."]}